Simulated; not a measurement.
{"property": "how strain changes a point defect's energies", "host": "β-Ga2O3", "formula": "Ga2O3", "defect": "F on a site of O", "symbol": "F_O", "method": "Plane-wave PAW DFT, in a supercell of 170 sites with one k-point away from Γ, Gaussian smearing of 0.01 eV and no symmetry, at 0 K and without vibrations, dispersion or spin–orbit coupling. Each charge starts from its own lowest site, structure and spin, which a search of many sites, rebonded shapes and random moves had found in r²SCAN and HSE06, without strain and with an older build. HSE06 relaxed the atoms to 0.005 eV/Å without strain, and to 0.01 at each strain of the series. DD-r²SCAN and r²SCAN each moved the atoms again, without strain. Each method has its own lattice and elastic constants, and its cutoff's middle is 510 eV in HSE06, 570 eV in DD-r²SCAN and 570 eV in r²SCAN. DD-r²SCAN is a dielectric-dependent global hybrid on r²SCAN, whose 26.5% of exact exchange is the inverse of r²SCAN's optical permittivity. G₀W₀ gives only the slope of the host's gap, on r²SCAN's orbitals and lattice and among 4×2×2 k-points, and warned that its gap or screening isn't converged. Each relaxed cell was searched for lower electronic states. A strained one starts from the unstrained structure and magnetic order, so another form may come lower under strain. Dipoles come from the stress less the perfect supercell's, averaged over the defect's own symmetry. Charged formation energies have Kumagai and Oba's correction, with r²SCAN's static permittivity and its slope in the strain. Their dipoles take the band edge's own slope, in place of the program's estimated offset.", "known_error": "Against measurements, and as a share of their mean size, HSE06 missed the volumes of 12 dopants in Si, Ge, GaAs and diamond by 20% on average, the pressure shifts of 16 levels in Si, Ge, GaAs and InP by 19%, and the traceless dipoles of 6 defects in Si and diamond by 26%, with every clear sign right. Most of those levels' shifts are largely the band's own. No other host was checked, and so no oxide or nitride.", "definitions": "Strain and stress are positive in tension. The conventional cell's a lies along x and its b in the plane of x and y, and tensors are listed as xx, yy, zz, yz, xz and xy. The elastic dipole is minus the formation energy's slope in the strain, with the atoms' chemical potentials fixed. The relaxation volume is that energy's slope in the pressure, where 1 Å³ is 6.24 meV/GPa. It's the crystal's change of volume at a fixed number of sites. An atom's listed neighbours are only its nearest, and may leave out bonds that are over about a tenth longer. A charged defect's values depend on where its electrons go, and have the Fermi level tied to the valence band's top unless they name the conduction band. Where a strain splits either edge, dipoles and slopes take its mean, while the series takes the highest valence state and the lowest conduction one. Under biaxial strain the crystal is a film on the named plane with a free face, and under uniaxial stress a bar along the named direction with free sides, both by linear elasticity. The values hold only for the printed form and its copies under the host's symmetry. Any form on an unlike site or along an unlike bond wasn't strained, though it can lie close in energy and have slopes of the other sign.", "notes": [], "host_crystal": {"space_group": "C2/m", "a_b_c_Å": {"HSE06": [12.279, 3.042, 5.808], "DD-r²SCAN": [12.163, 3.017, 5.77], "r²SCAN": [12.256, 3.04, 5.809]}, "β_in_HSE06_degrees": 103.8, "volume_per_atom_Å3": {"HSE06": 10.53, "DD-r²SCAN": 10.28, "r²SCAN": 10.51}, "bulk_modulus_GPa": {"HSE06": 181, "DD-r²SCAN": 197, "r²SCAN": 181}, "elastic_constants_in_HSE06_GPa": {"C11": 246, "C12": 127, "C13": 135, "C15": -19, "C22": 357, "C23": 81, "C25": 14, "C33": 358, "C35": 8, "C44": 52, "C46": 18, "C55": 76, "C66": 99}, "band_gap_eV": {"HSE06": 4.19, "DD-r²SCAN": 5.74, "r²SCAN": 3.02}, "gap_under_pressure_meV_per_GPa": {"HSE06": 46.3, "DD-r²SCAN": 44.7, "r²SCAN": 45.0, "G₀W₀": 53.8}, "dipole_to_add_per_unit_charge_for_the_conduction_band_in_HSE06_eV": [8.4, 7.8, 9.0, 0.0, -0.6, 0.0]}, "states": [{"charge": 1, "net_spin_μB": 0, "structure_in_HSE06": {"point_group_within_0.1_Å": "m", "in_words": "One F has 1 Ga at 1.92 Å and 2 Ga at 2.19 to 2.20 Å, and lies on a site of O, which in the perfect crystal has 3 neighbours at a mean 1.91 Å.", "nearest_atoms_Å": ["F 0.00 0.00 0.00", "Ga -0.53 0.00 -1.85", "Ga -0.38 -1.63 1.42", "Ga -0.39 1.63 1.42"]}, "Bader_charges_and_volumes_in_HSE06": "F -0.81 e and 12.3 Å³; the perfect host's Ga +2.01 e and 7.7 Å³; the perfect host's O -1.34 e and 12.4 Å³", "elastic_dipole_eV": {"HSE06": [0.1, 3.1, 2.7, 0.0, 0.2, 0.0], "DD-r²SCAN": [0.0, 3.1, 2.4, 0.0, 0.3, 0.0], "r²SCAN": [-0.3, 2.7, 2.4, 0.0, 0.1, 0.0]}, "relaxation_volume_Å3": {"HSE06": 1.5, "DD-r²SCAN": 1.3, "r²SCAN": 1.1}, "relaxation_volume_with_the_Fermi_level_at_the_conduction_band_Å3": {"HSE06": 8.9, "DD-r²SCAN": 8.4, "r²SCAN": 8.4}, "slopes_of_the_formation_energy": {"meV_per_%_of_biaxial_strain": {"(0 0 1)": {"HSE06": -16, "DD-r²SCAN": -16, "r²SCAN": -10}}, "meV_per_%_of_strain_under_uniaxial_stress": {"[1 0 0]": {"HSE06": 16, "DD-r²SCAN": 16, "r²SCAN": 18}}}}], "agreement_of_the_methods": "Each of the defect's volumes and slopes has 3 methods. Of the 4 that aren't close to zero, they agree on every sign, and their range is a median 18% of the largest size.", "series_in_HSE06": {"hydrostatic_pressure": {"volume_change_%": [-1.5, 0.0, 1.5], "pressure_GPa": [2.8, 0.0, -2.63], "band_gap_eV": [4.316, 4.19, 4.065], "charge_+1": {"change_in_formation_energy_meV": [26, 0, -28], "the_same_at_the_conduction_band_meV": [152, 0, -153], "mean_distance_from_F_to_its_1_nearest_Ga_Å": [1.917, 1.922, 1.926]}}, "biaxial_strain_on_(0 0 1)": {"strain_%": [-2.0, -1.0, 0.0, 1.0, 2.0], "stress_GPa": [-7.17, -3.62, 0.0, 3.62, 7.17], "volume_change_per_unit_strain": 1.39, "band_gap_eV": [4.386, 4.293, 4.19, 4.038, 3.861], "rise_of_the_valence_top_beyond_its_mean_slope_meV": [-2, -1, 0, 41, 98], "charge_+1": {"change_in_formation_energy_meV": [28, 16, 0, 22, 59], "the_same_at_the_conduction_band_meV": [223, 118, 0, -130, -270], "mean_distance_from_F_to_its_1_nearest_Ga_Å": [1.924, 1.924, 1.922, 1.919, 1.915]}}, "uniaxial_stress_along_[1 0 0]": {"strain_%": [-1.0, 0.0, 1.0], "stress_GPa": [-1.6, 0.0, 1.59], "volume_change_per_unit_strain": 0.39, "band_gap_eV": [4.221, 4.19, 4.157], "charge_+1": {"change_in_formation_energy_meV": [-17, 0, 18], "the_same_at_the_conduction_band_meV": [13, 0, -15], "mean_distance_from_F_to_its_1_nearest_Ga_Å": [1.917, 1.922, 1.927]}}}, "run_times": ["HSE06 relaxation and search for lower states of the perfect supercell, in the DFT code (170 atoms): 29 s on one H200.", "HSE06 relaxation and search for lower states, in the DFT code (170 atoms): 32 s on one H200.", "HSE06 relaxations and searches for lower states under strain of the perfect supercell, in the DFT code, 2 runs (170 atoms): 53 to 57 s each on one H200.", "HSE06 relaxations and searches for lower states under strain of the perfect supercell, in the DFT code (170 atoms): 91 s on one H100.", "HSE06 relaxations and searches for lower states under strain, in the DFT code (170 atoms): 176 s on one H200.", "DD-r²SCAN relaxation and search for lower states of the perfect supercell, in the DFT code (170 atoms): 42 s on one H200.", "DD-r²SCAN relaxation and search for lower states, in the DFT code (170 atoms): 47 s on one H100.", "r²SCAN relaxation and search for lower states of the perfect supercell, in the DFT code (170 atoms): 139 s on 8 vCPUs (AMD EPYC).", "r²SCAN relaxation and search for lower states, in the DFT code (170 atoms): 143 s on 8 vCPUs (AMD EPYC)."]}